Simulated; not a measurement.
{"series": "Single impacts of Ar at 25 eV on Si(100)-(2×1), with one F on each dimer atom, along the normal", "what_changes": "the aim", "about": "These values are gathered from the members' own records, and the series may have further members that aren't given here. A pair of members is compared in the methods that have both. The methods disagree on it if two put it in opposite orders, each by more than any stated margin, and it's otherwise too close to tell if one is within that margin. Signs are counted likewise. A percentage is null where the mean size is within the margin. Agreement between methods doesn't show that they're right.", "quantities": [{"quantity": "the share of its energy that the projectile takes away, in %", "methods_and_checks": ["Each value is from one trajectory of a neutral atom into a slab at rest, by Born–Oppenheimer dynamics in VASP in the functional that is named. It hasn't been checked against measurements. The periodic cells are small, which can change what leaves and the damage. Such cells were tested against much larger ones with Ar, on a learned potential. Where either cell lost an atom off its top, both lost as many in about 70%. The counts of broken bonds differed by 28% of their mean. Bonds are judged by distance."], "members": [{"member": "a point 0.1 Å from the highest Si atom", "note": "In r²SCAN: The Ar is reflected, and keeps 0.75 eV (3.0% of its energy). Nothing else leaves within 451 fs. Once relaxed, atoms of the slab that have moved by over 1 Å: 1 F (it began 1.5 Å above the host's top). The furthest move is 7.69 Å. Bonds between its remaining atoms that are broken: 1 Si–F and 1 Si–Si. New ones: 2 Si–F (1.76 Å).", "r²SCAN": 3.0}, {"member": "a point 0.1 Å from the highest atom, which is F", "note": "In r²SCAN: The Ar is reflected, and keeps 1.18 eV (4.7% of its energy). Nothing else leaves within 510 fs. Once relaxed, atoms of the slab that have moved by over 1 Å: 1 F (it began 1.5 Å above the host's top). The furthest move is 7.52 Å. Bonds between its remaining atoms that are broken: 1 Si–F and 1 Si–Si. New ones: 2 Si–F (1.76 to 1.77 Å). Its own record lists a doubt.", "r²SCAN": 4.7}, {"member": "a point 0.1 Å from the middle of the widest gap between the top atoms", "note": "In r²SCAN: The Ar hasn't left by the end, when it's 3.4 Å beneath the host's top, with 0.0 eV of kinetic energy. Nothing leaves within 556 fs. The impact reaches the slab's back, so the slab wasn't relaxed. Its own record lists a doubt.", "r²SCAN": 0.0}, {"member": "point 1 of an evenly scattered sequence", "note": "In r²SCAN: The Ar hasn't left by the end, when it's 3.6 Å beneath the host's top, with 0.3 eV of kinetic energy. Once relaxed it lies 3.4 Å beneath the host's top, 2.86 Å from the nearest Si. Nothing leaves within 549 fs. Once relaxed, atoms of the slab that have moved by over 1 Å: 3 Si (the deepest began 3.8 Å beneath the host's top). The furthest move is 2.05 Å. Bonds between its remaining atoms that are broken: 3 Si–Si. New ones: 2 Si–Si (2.33 to 2.48 Å)."}, {"member": "point 2 of an evenly scattered sequence", "note": "In r²SCAN: The Ar is reflected, and keeps 1.74 eV (7.0% of its energy). Nothing else leaves within 416 fs. Once relaxed, atoms of the slab that have moved by over 1 Å: 1 F (it began 1.5 Å above the host's top). The furthest move is 4.63 Å. Bonds between its remaining atoms that are broken: 1 Si–F and 1 Si–Si. New ones: 1 Si–F (1.61 Å).", "r²SCAN": 7.0}]}, {"quantity": "the projectile's greatest depth beneath the host's highest atom, in Å", "methods_and_checks": ["Each value is from one trajectory of a neutral atom into a slab at rest, by Born–Oppenheimer dynamics in VASP in the functional that is named. It hasn't been checked against measurements."], "members": [{"member": "a point 0.1 Å from the highest Si atom", "r²SCAN": -0.92}, {"member": "a point 0.1 Å from the highest atom, which is F", "note": "Its own record lists a doubt.", "r²SCAN": -1.36}, {"member": "a point 0.1 Å from the middle of the widest gap between the top atoms", "note": "Its own record lists a doubt.", "r²SCAN": 3.62}, {"member": "point 1 of an evenly scattered sequence", "r²SCAN": 3.98}, {"member": "point 2 of an evenly scattered sequence", "r²SCAN": 0.09}]}, {"quantity": "the greatest kinetic energy of any of the slab's atoms, in eV", "methods_and_checks": ["Each value is from one trajectory of a neutral atom into a slab at rest, by Born–Oppenheimer dynamics in VASP in the functional that is named. It hasn't been checked against measurements."], "members": [{"member": "a point 0.1 Å from the highest Si atom", "r²SCAN": 14.49}, {"member": "a point 0.1 Å from the highest atom, which is F", "note": "Its own record lists a doubt.", "r²SCAN": 11.11}, {"member": "a point 0.1 Å from the middle of the widest gap between the top atoms", "note": "Its own record lists a doubt.", "r²SCAN": 11.71}, {"member": "point 1 of an evenly scattered sequence", "r²SCAN": 3.83}, {"member": "point 2 of an evenly scattered sequence", "r²SCAN": 5.97}]}, {"quantity": "the potential energy at the step with the greatest force on the projectile, in eV", "methods_and_checks": ["Single points in VASP on structures from one r²SCAN trajectory for each member, counted from the slab at rest and the projectile far away. All the methods share those structures, and what an impact leaves is partly chance, so their agreement doesn't make a jump between members a trend. No such energy has been checked against a measurement."], "members": [{"member": "a point 0.1 Å from the highest Si atom", "r²SCAN": 8.53, "r²SCAN+rVV10": 8.43, "PBEsol": 8.12, "RPBE": 8.89, "HSE06": 8.52}, {"member": "a point 0.1 Å from the highest atom, which is F", "note": "Its own record lists a doubt.", "r²SCAN": 11.56, "r²SCAN+rVV10": 11.47, "PBEsol": 11.1, "RPBE": 11.9}, {"member": "a point 0.1 Å from the middle of the widest gap between the top atoms", "note": "Its own record lists a doubt.", "r²SCAN": 13.94, "r²SCAN+rVV10": 13.76, "PBEsol": 13.04, "RPBE": 14.4}, {"member": "point 1 of an evenly scattered sequence", "r²SCAN": 10.13, "r²SCAN+rVV10": 9.93, "PBEsol": 9.19, "RPBE": 10.57}, {"member": "point 2 of an evenly scattered sequence", "r²SCAN": 4.51, "r²SCAN+rVV10": 4.4, "PBEsol": 4.24, "RPBE": 4.91}], "agreement": {"margin": 0.2, "all methods": {"on_each_member's_sign": {"agree": 5, "disagree": 0}, "on_each_pair's_order": {"agree": 10, "disagree": 0}}, "r²SCAN+rVV10 against r²SCAN": {"on_each_member's_sign": {"agree": 5, "disagree": 0}, "on_each_pair's_order": {"agree": 10, "disagree": 0}, "mean_difference": -0.136, "mean_absolute_difference_as_percent_of_the_mean_size": 1.4, "mean_absolute_difference_in_changes_between_members_as_percent_of_their_mean_size": 1.4}, "PBEsol against r²SCAN": {"on_each_member's_sign": {"agree": 5, "disagree": 0}, "on_each_pair's_order": {"agree": 10, "disagree": 0}, "mean_difference": -0.596, "mean_absolute_difference_as_percent_of_the_mean_size": 6.1, "mean_absolute_difference_in_changes_between_members_as_percent_of_their_mean_size": 8.4}, "RPBE against r²SCAN": {"on_each_member's_sign": {"agree": 5, "disagree": 0}, "on_each_pair's_order": {"agree": 10, "disagree": 0}, "mean_difference": 0.4, "mean_absolute_difference_as_percent_of_the_mean_size": 4.1, "mean_absolute_difference_in_changes_between_members_as_percent_of_their_mean_size": 1.5}}}, {"quantity": "the lasting energy of the relaxed slab and of all that left it, in eV", "methods_and_checks": ["Single points in VASP on structures from one r²SCAN trajectory for each member, counted from the slab at rest and the projectile far away. All the methods share those structures, and what an impact leaves is partly chance, so their agreement doesn't make a jump between members a trend. No such energy has been checked against a measurement. The periodic cells are small, which can change what leaves and the damage. Such cells were tested against much larger ones with Ar, on a learned potential. Where either cell lost an atom off its top, both lost as many in about 70%. The counts of broken bonds differed by 28% of their mean. Bonds are judged by distance."], "members": [{"member": "a point 0.1 Å from the highest Si atom", "note": "One k-point couples the damage to its periodic images, so each method's value includes +0.17 eV, by which a shifted 2×2 mesh changes r²SCAN's on the same structures.", "r²SCAN": 3.3, "r²SCAN+rVV10": 3.26, "PBEsol": 2.97, "RPBE": 3.2}, {"member": "a point 0.1 Å from the highest atom, which is F", "note": "One k-point couples the damage to its periodic images, so each method's value includes +0.17 eV, by which a shifted 2×2 mesh changes r²SCAN's on the same structures. Its own record lists a doubt.", "r²SCAN": 3.28, "r²SCAN+rVV10": 3.24, "PBEsol": 2.94, "RPBE": 3.18}, {"member": "a point 0.1 Å from the middle of the widest gap between the top atoms", "note": "The impact reaches the slab's back, so the slab wasn't relaxed. Its own record lists a doubt."}, {"member": "point 1 of an evenly scattered sequence", "note": "One k-point couples the damage to its periodic images, so each method's value includes +0.34 eV, by which a shifted 2×2 mesh changes r²SCAN's on the same structures.", "r²SCAN": 5.4, "r²SCAN+rVV10": 5.24, "PBEsol": 4.96, "RPBE": 5.46}, {"member": "point 2 of an evenly scattered sequence", "note": "One k-point couples the damage to its periodic images, so each method's value includes +0.02 eV, by which a shifted 2×2 mesh changes r²SCAN's on the same structures.", "r²SCAN": 1.8, "r²SCAN+rVV10": 1.75, "PBEsol": 1.94, "RPBE": 1.97}], "agreement": {"margin": 0.3, "all methods": {"on_each_member's_sign": {"agree": 4, "disagree": 0}, "on_each_pair's_order": {"agree": 5, "disagree": 0, "too_close_to_tell": 1}}, "r²SCAN+rVV10 against r²SCAN": {"on_each_member's_sign": {"agree": 4, "disagree": 0}, "on_each_pair's_order": {"agree": 5, "disagree": 0, "too_close_to_tell": 1}, "mean_difference": -0.0725, "mean_absolute_difference_as_percent_of_the_mean_size": 2.1, "mean_absolute_difference_in_changes_between_members_as_percent_of_their_mean_size": 3.4}, "PBEsol against r²SCAN": {"on_each_member's_sign": {"agree": 4, "disagree": 0}, "on_each_pair's_order": {"agree": 5, "disagree": 0, "too_close_to_tell": 1}, "mean_difference": -0.242, "mean_absolute_difference_as_percent_of_the_mean_size": 9.1, "mean_absolute_difference_in_changes_between_members_as_percent_of_their_mean_size": 16.2}, "RPBE against r²SCAN": {"on_each_member's_sign": {"agree": 4, "disagree": 0}, "on_each_pair's_order": {"agree": 5, "disagree": 0, "too_close_to_tell": 1}, "mean_difference": 0.0075, "mean_absolute_difference_as_percent_of_the_mean_size": 3.1, "mean_absolute_difference_in_changes_between_members_as_percent_of_their_mean_size": 9.0}}}]}